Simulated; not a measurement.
{"formula": "CaSF", "space_group": "I4/mmm", "property": "band gap", "method": {"name": "HSE06, without phonons or spin–orbit coupling, but for the values that name the coupling", "program": "dft", "known_error": "In our tests on 150 semiconductors to which it gave 1 to 4 eV, HSE06 missed the measured gap by 0.3 eV on average, and was up to about 1 eV too narrow in ionic ones."}, "notes": ["Coordinates of k are in the reciprocal axes of the conventional cell."], "values": {"band_gap_eV": 3.14, "gap_type": "direct", "valence_top_at": "zone-boundary point k = (0, 0, 1)", "conduction_bottom_at": "zone-boundary point k = (0, 0, 1)", "least_direct_gap_eV": 3.14, "band_gap_with_spin_orbit_eV": 3.11}, "structure": {"cell": {"a": 3.821, "c": 14.526}, "sites": [["Ca", "4e", 0, 0, 0.1565], ["S", "4e", 0, 0, 0.428], ["F", "4d", 0, 0.5, 0.25]], "relaxed_in": "r²SCAN", "starting_structure": "a guess, made by putting other elements into another crystal's structure, and relaxing or resizing it with learned potentials"}, "ground_state": {"method": "r²SCAN", "program": "dft", "energy_above_hull_meV_per_atom": 56, "band_gap_eV": 2.28, "magnetic_order": "none"}, "notes_on_the_results": {"notes": ["The gap with spin–orbit coupling is HSE06's, less the 0.03 eV that the coupling takes from the gap in r²SCAN on this structure.", "The remaining notes are on the crystal's structure and ground state.", "The crystal's relaxation began in space group C2/m with 6 atoms in the primitive cell, and ended within 0.03 Å of the higher symmetry of space group I4/mmm."]}, "run_times": {"this_property": ["HSE06 single point with band energies (6 atoms, 108 k-points, bands at 2 k-points): 9 s on 16 vCPUs (AMD EPYC).", "r²SCAN+SOC single point with band energies (6 atoms, 108 k-points, with a search for the band edges over many further k-points): 5 s on 16 vCPUs (AMD EPYC).", "Together these used 3.7 vCPU-minutes.", "Of these, the runs added for a study of the band edges with spin–orbit coupling (methods run: r²SCAN+SOC) used 80 vCPU-seconds.", "A calculation may also rest on runs that weren't added for it."]}}